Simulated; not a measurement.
{"material": "Fd-3m La₂Hf₂O₇(110) on Fm-3m PbTe(110)", "family": "junctions of semiconductors and insulators", "design": {"substrate": "PbTe", "film": "La2Hf2O7", "fit": 1}, "method": "One abrupt interface between two stoichiometric slabs in vacuum, at 0 K, with the film strained to the substrate. Indices are on the axes of each space group's standard setting. Each crystal was relaxed beforehand in r²SCAN+rVV10 in VASP. The learned potential PET-MAD ranked its faces and endings, and with D3 chose the arrangement, and but for magnetic metals and some other magnets set the film's thinning and inner displacements and each slab's far face, which DFT holds as they are. r²SCAN+rVV10 in our DFT code (PAW, 480 eV, dipole correction) relaxed up to 6 Å on each side of the interface, and the same atoms of each slab alone, for up to three pairs of endings. The values are those of the pair with the highest work of separation less the cost of its two cuts, which is the potential's less what the bare slabs gain in DFT. Band edges are those of the unstrained bulk crystals in HSE06, plus any spin–orbit shift, lined up by the atoms' potentials in each slab's middle, and followed to the interface along any field there. The spin–orbit shifts of PbTe are HSE06's own, on that build. They're how far the whole zone's edges move, against the mean potential, when the coupling is turned on. The spin–orbit shifts of La₂Hf₂O₇ are from r²SCAN in VASP.", "check_against_measurements": {"summary": "The valence offsets were compared with published measurements on 103 pairs, whatever face was measured, and the conduction offsets on 40, many of them derived from measured gaps. They were 0.91 and 0.93 eV off (root mean square). Half of the valence offsets were within 0.38 eV, but 19 missed by over 1 eV, and the worst by 3.9 eV. Sorted afterwards, those with a face that is said to be made neutral by a partly filled plane, or with a warning of a field, did no better than predicting no change, and those with a gap of over 6 eV were about 1.2 eV off. The work and the dipole are unchecked. About a fifth of the library was added after this comparison: most of its magnets, ordered alloys and semimetals, every crystal of over 24 atoms, and those with Pr, Nd or a noble gas.", "properties": {"valence offset": {"bar": "missed, with a mean error in a change of 0.92 eV, against a bar of 0.35 and 1.76 for predicting no change", "least_change_taken_as_resolved": "0.95 eV"}, "conduction offset": {"bar": "missed, with a mean error in a change of 0.70 eV, against a bar of 0.35 and 1.42 for predicting no change", "least_change_taken_as_resolved": "0.95 eV"}}}, "known_limit": "Our DFT code often warns that a k-mesh, which is shifted off Γ, lacks the crystal's symmetry. For 107 bulk crystals with that warning, the HSE06 gaps were within 0.1 eV of VASP's. Its effect on the slabs is untested.", "warnings": ["Nothing tests how far the two crystals would react in time, or whether this interface could be grown. Other faces, endings or oxygen contents can give very different values."], "caution": "Some of these results are doubtful; see the notes after them.", "substrate": {"formula": "PbTe", "space_group": "Fm-3m", "lattice_lengths_A": [6.508, 6.508, 6.508], "face": "(110)", "cells_in_the_ending": 1, "outer_planes_before_relaxing": "PbTe, PbTe at 2.3 Å", "on_the_relaxed_bare_face": "each element's outermost atom lies at a depth of 0.0 Å for Te and 0.2 Å for Pb", "hse06_gap_eV": 0.2, "r2scan_rvv10_gap_without_spin_orbit_coupling_eV": 1.03, "spin_orbit_coupling_included": true, "bare_ionisation_energy_eV": 4.74, "bare_electron_affinity_eV": 4.54}, "film": {"formula": "La2Hf2O7", "space_group": "Fd-3m", "lattice_lengths_A": [10.736, 10.736, 10.736], "face": "(110)", "cells_in_the_ending": 1, "outer_planes_before_relaxing": "O₂, LaHf at 0.3 Å, O₂ at 0.7 Å, La₂Hf₂O₆ at 2.2 Å (the cut goes through a plane of O₄, and leaves it partly filled, with O₂)", "on_the_relaxed_bare_face": "each element's outermost atom lies at a depth of 0.0 Å for O, 0.2 Å for La and 0.3 Å for Hf", "note": "The lattice lengths are the unstrained crystal's, and the bare levels the strained film's.", "hse06_gap_eV": 5.9, "r2scan_rvv10_gap_without_spin_orbit_coupling_eV": 4.76, "spin_orbit_coupling_included": true, "bare_ionisation_energy_eV": 6.79, "bare_electron_affinity_eV": 0.88}, "fit": "1 cell of La₂Hf₂O₇(110) on 3 of PbTe(110), with [1-10] along [1-1-2], in 89.8 Å² and 170 atoms; the film is strained by +5.0% and +5.0% in the plane and −3.1% along its normal", "values": {"valence_offset_eV": -3.87, "conduction_offset_eV": 1.83, "work_of_separation_J_per_m2": 0.44, "shortest_distance_across_A": 2.29, "interface_dipole_eV": -1.83, "alignment": "straddling (type I), with the lower conduction edge in PbTe and the higher valence edge in PbTe"}, "standard_errors": {}, "definitions": {"valence_offset_eV": "The film's valence edge less the substrate's.", "conduction_offset_eV": "The film's conduction edge less the substrate's.", "work_of_separation_J_per_m2": "The energy to part the interface into two relaxed slabs, with the film still strained.", "shortest_distance_across_A": "The shortest distance between an atom of the substrate and one of the film.", "interface_dipole_eV": "How far joining raises the film's levels against the substrate's, from where a common vacuum level puts them."}, "search": ["the learned potential PET-MAD, with D3's dispersion, relaxed 32 placings, and has a work of separation of 0.47 J/m² for this one", "PbTe ends, before relaxing and in one cell of its face, in PbTe, PbTe at 2.3 Å", "La₂Hf₂O₇ ends, before relaxing and in one cell of its face, in O₂, LaHf at 0.3 Å, O₂ at 0.7 Å, La₂Hf₂O₆ at 2.2 Å (the cut goes through a plane of O₄, and leaves it partly filled, with O₂)"], "other_endings": [], "bonding": "shortest distance across 2.29 Å (O–Pb, the film's atom first); contacts within 1.17 times their covalent radii and 0.7 Å of both atoms' shortest: O–Pb 1.1 per nm² at 2.29 Å, La–Te 1.1 per nm² at 3.18 Å", "structure": {"cell_A": [[4.602, 6.508, 0.0], [-9.203, 6.508, 0.0], [0.0, 0.0, 56.0]], "symbols": "Pb Te Pb Te Pb Te Pb Te Pb Te Pb Te Pb Te Pb Te Pb Te Pb Te Pb Te Pb Te Pb Te Pb Te Pb Te Pb Te Pb Te Pb Te Pb Te Pb Te Pb Te Pb Te Pb Te Pb Te Pb Te Pb Te Pb Te Pb Te Pb Te Pb Te O O La Hf O O La La Hf Hf O O O O O O O O O O La La Hf Hf O O O O La La Hf Hf O O O O O O O O O O La La Hf Hf O O O O La La Hf Hf O O O O O O O O O O La La Hf Hf O O O O La La Hf Hf O O O O O O O O O O La La Hf Hf O O O O La La Hf Hf O O O O O O O O La Hf O O", "substrate_atoms": 60, "positions_from_the_learned_potential_A": [[-2.3, 9.92, 7.05], [-6.9, 6.44, 6.87], [-4.6, 6.51, 8.98], [-4.6, 9.74, 9.1], [-2.3, 9.76, 11.51], [-6.9, 6.51, 11.51], [-4.6, 13.02, 13.81], [-4.6, 9.76, 13.81], [-2.3, 9.76, 16.11], [-2.3, 6.51, 16.11], [-4.6, 6.51, 18.41], [-4.6, 9.76, 18.41], [-2.3, 9.76, 20.72], [-6.9, 6.51, 20.72], [-4.6, 6.51, 23.02], [-4.6, 9.76, 23.02], [-2.21, 9.7, 25.47], [-2.27, 6.49, 25.36], [-4.85, 6.36, 27.51], [-4.58, 9.79, 27.5], [2.3, 3.42, 7.05], [2.3, 6.44, 6.87], [-4.6, 13.01, 8.98], [-0.0, 3.23, 9.1], [-6.9, 9.76, 11.51], [2.3, 6.51, 11.51], [0.0, 6.51, 13.81], [0.0, 3.25, 13.81], [-6.9, 9.76, 16.11], [-6.9, 6.51, 16.11], [0.0, 0.0, 18.41], [-0.0, 3.25, 18.41], [-6.9, 9.76, 20.72], [2.3, 6.51, 20.72], [0.0, 0.0, 23.02], [0.0, 3.25, 23.02], [2.16, 3.32, 25.54], [-6.94, 6.51, 25.31], [-8.84, 6.51, 27.71], [0.05, 3.29, 27.88], [-2.3, 3.42, 7.05], [-2.3, 6.44, 6.87], [-0.0, 6.51, 8.98], [-0.0, 9.74, 9.1], [-2.3, 3.25, 11.51], [-2.3, 6.51, 11.51], [-4.6, 6.51, 13.81], [-0.0, 9.76, 13.81], [-2.3, 3.25, 16.11], [2.3, 6.51, 16.11], [-0.0, 6.51, 18.41], [-4.6, 3.25, 18.41], [-2.3, 3.25, 20.72], [-2.3, 6.51, 20.72], [-0.0, 6.51, 23.02], [-0.0, 9.76, 23.02], [-2.28, 3.23, 25.76], [2.27, 6.51, 25.37], [0.0, 6.47, 27.39], [-0.06, 9.76, 27.76], [-3.96, 12.05, 49.12], [-6.88, 8.39, 49.13], [-3.9, 9.8, 48.87], [-6.69, 6.45, 48.78], [-4.63, 6.69, 48.52], [-1.73, 10.7, 48.54], [1.5, 2.99, 47.22], [3.65, 6.31, 47.06], [-3.4, 6.42, 46.97], [-0.93, 9.77, 46.92], [-5.28, 10.32, 47.13], [-0.66, 2.12, 46.98], [-3.8, 4.37, 46.87], [-2.68, 8.46, 47.16], [-7.29, 6.82, 47.0], [1.35, 5.6, 47.12], [-4.55, 6.94, 45.48], [-1.72, 5.82, 45.82], [0.09, 8.37, 45.81], [-1.86, 10.71, 45.48], [-1.95, 3.22, 45.49], [-4.44, 9.59, 45.16], [-6.71, 6.38, 45.13], [0.39, 6.25, 45.41], [-4.07, 12.32, 44.89], [2.39, 6.74, 44.9], [0.5, 4.21, 44.88], [-6.79, 8.45, 44.89], [-0.84, 9.57, 43.4], [-3.14, 6.32, 43.4], [3.76, 6.32, 43.4], [1.46, 3.07, 43.4], [-3.18, 3.9, 43.4], [-3.11, 8.74, 43.4], [-5.88, 10.69, 43.4], [-0.41, 1.95, 43.41], [-0.43, 6.84, 43.4], [-5.86, 5.8, 43.4], [2.38, 6.82, 41.9], [-4.06, 12.33, 41.9], [-6.81, 8.44, 41.9], [0.53, 4.2, 41.9], [-4.3, 9.57, 41.56], [-1.99, 3.07, 41.56], [0.31, 6.32, 41.56], [-6.59, 6.32, 41.57], [-1.76, 5.81, 41.23], [-4.52, 6.82, 41.23], [-1.77, 10.71, 41.23], [0.09, 8.44, 41.23], [1.46, 3.06, 39.72], [3.76, 6.32, 39.72], [-3.14, 6.32, 39.72], [-0.84, 9.58, 39.72], [-5.48, 10.41, 39.72], [-0.81, 2.23, 39.72], [-3.58, 4.19, 39.72], [-2.71, 8.46, 39.73], [-7.33, 6.84, 39.72], [1.05, 5.8, 39.72], [-4.52, 6.82, 38.22], [-1.76, 5.82, 38.22], [0.09, 8.44, 38.22], [-1.77, 10.71, 38.22], [-2.0, 3.06, 37.88], [-4.3, 9.57, 37.88], [-6.6, 6.32, 37.88], [0.31, 6.32, 37.89], [-4.06, 12.32, 37.55], [2.38, 6.82, 37.55], [0.53, 4.2, 37.55], [-6.81, 8.44, 37.55], [-0.75, 9.23, 36.05], [-3.39, 6.25, 36.17], [3.76, 6.39, 36.12], [1.42, 3.09, 36.06], [-3.19, 3.86, 36.0], [-3.1, 8.63, 36.07], [-5.86, 10.69, 36.04], [-0.32, 1.9, 36.14], [-0.25, 6.84, 35.95], [-5.85, 5.99, 36.02], [2.45, 6.86, 34.55], [-4.05, 12.36, 34.6], [-6.85, 8.48, 34.45], [0.54, 4.22, 34.57], [-4.32, 9.76, 34.33], [-1.96, 3.22, 33.93], [0.47, 6.26, 34.02], [-6.7, 6.44, 34.22], [-1.56, 5.76, 33.54], [-4.56, 6.89, 33.85], [-1.85, 10.68, 34.05], [0.14, 8.37, 33.66], [1.57, 3.11, 32.26], [3.75, 6.38, 32.58], [-3.21, 6.35, 32.54], [-0.94, 9.8, 32.56], [-5.09, 10.49, 32.33], [-0.6, 2.19, 32.45], [-3.75, 4.36, 32.59], [-2.54, 8.38, 32.34], [-7.44, 6.64, 32.3], [1.49, 5.58, 32.37], [-4.19, 6.69, 30.78], [-1.77, 10.84, 31.06], [-4.04, 9.24, 30.63], [-6.22, 6.41, 30.7], [-6.88, 6.3, 28.87], [-6.2, 8.49, 30.75]], "relaxed_positions_A": [[-2.3, 9.92, 7.05], [-6.9, 6.44, 6.87], [-4.6, 6.51, 8.98], [-4.6, 9.74, 9.1], [-2.3, 9.76, 11.51], [-6.9, 6.51, 11.51], [-4.6, 13.02, 13.81], [-4.6, 9.76, 13.81], [-2.3, 9.76, 16.11], [-2.3, 6.51, 16.11], [-4.6, 6.51, 18.41], [-4.6, 9.76, 18.41], [-2.3, 9.76, 20.72], [-6.9, 6.51, 20.72], [-4.6, 6.51, 23.02], [-4.6, 9.76, 23.02], [-2.21, 9.69, 25.43], [-2.3, 6.48, 25.37], [-4.79, 6.32, 27.46], [-4.6, 9.81, 27.48], [2.3, 3.42, 7.05], [2.3, 6.44, 6.87], [-4.6, 13.01, 8.98], [-0.0, 3.23, 9.1], [-6.9, 9.76, 11.51], [2.3, 6.51, 11.51], [0.0, 6.51, 13.81], [0.0, 3.25, 13.81], [-6.9, 9.76, 16.11], [-6.9, 6.51, 16.11], [0.0, 0.0, 18.41], [0.0, 3.25, 18.41], [-6.9, 9.76, 20.72], [2.3, 6.51, 20.72], [0.0, 0.0, 23.02], [0.0, 3.25, 23.02], [2.19, 3.3, 25.46], [-6.91, 6.51, 25.29], [-8.85, 6.53, 27.64], [0.04, 3.29, 27.8], [-2.3, 3.42, 7.05], [-2.3, 6.44, 6.87], [-0.0, 6.51, 8.98], [-0.0, 9.74, 9.1], [-2.3, 3.25, 11.51], [-2.3, 6.51, 11.51], [-4.6, 6.51, 13.81], [0.0, 9.76, 13.81], [-2.3, 3.25, 16.11], [2.3, 6.51, 16.11], [0.0, 6.51, 18.41], [-4.6, 3.25, 18.41], [-2.3, 3.25, 20.72], [-2.3, 6.51, 20.72], [0.0, 6.51, 23.02], [0.0, 9.76, 23.02], [-2.3, 3.21, 25.64], [2.27, 6.51, 25.36], [0.01, 6.43, 27.38], [-0.04, 9.73, 27.75], [-3.94, 12.06, 49.08], [-6.87, 8.39, 49.09], [-3.88, 9.81, 48.83], [-6.68, 6.45, 48.75], [-4.62, 6.69, 48.49], [-1.72, 10.7, 48.51], [1.51, 2.99, 47.18], [3.67, 6.31, 47.02], [-3.39, 6.42, 46.94], [-0.92, 9.77, 46.89], [-5.27, 10.33, 47.09], [-0.64, 2.12, 46.94], [-3.79, 4.38, 46.83], [-2.67, 8.46, 47.12], [-7.27, 6.83, 46.96], [1.36, 5.6, 47.08], [-4.53, 6.94, 45.44], [-1.7, 5.83, 45.78], [0.1, 8.37, 45.77], [-1.84, 10.71, 45.44], [-1.94, 3.22, 45.45], [-4.43, 9.6, 45.12], [-6.7, 6.38, 45.09], [0.4, 6.25, 45.37], [-4.05, 12.32, 44.85], [2.4, 6.74, 44.87], [0.52, 4.21, 44.84], [-6.78, 8.45, 44.85], [-0.83, 9.57, 43.37], [-3.13, 6.32, 43.37], [3.77, 6.32, 43.37], [1.47, 3.07, 43.37], [-3.17, 3.91, 43.37], [-3.09, 8.74, 43.37], [-5.87, 10.7, 43.36], [-0.4, 1.95, 43.37], [-0.41, 6.84, 43.37], [-5.84, 5.8, 43.37], [2.39, 6.83, 41.86], [-4.05, 12.33, 41.86], [-6.8, 8.44, 41.86], [0.54, 4.2, 41.86], [-4.28, 9.58, 41.53], [-1.98, 3.07, 41.52], [0.32, 6.32, 41.52], [-6.58, 6.32, 41.53], [-1.75, 5.82, 41.19], [-4.51, 6.83, 41.19], [-1.76, 10.71, 41.19], [0.1, 8.44, 41.19], [1.47, 3.07, 39.69], [3.77, 6.32, 39.69], [-3.13, 6.32, 39.69], [-0.83, 9.58, 39.69], [-5.47, 10.42, 39.69], [-0.79, 2.23, 39.69], [-3.57, 4.19, 39.68], [-2.7, 8.46, 39.69], [-7.32, 6.84, 39.69], [1.06, 5.8, 39.69], [-4.51, 6.83, 38.18], [-1.75, 5.82, 38.18], [0.1, 8.44, 38.18], [-1.76, 10.71, 38.18], [-1.98, 3.07, 37.85], [-4.28, 9.58, 37.84], [-6.58, 6.32, 37.85], [0.32, 6.32, 37.85], [-4.05, 12.33, 37.51], [2.39, 6.83, 37.52], [0.54, 4.2, 37.51], [-6.8, 8.44, 37.51], [-0.73, 9.23, 35.99], [-3.37, 6.26, 36.11], [3.76, 6.39, 36.06], [1.44, 3.09, 36.01], [-3.17, 3.87, 35.98], [-3.09, 8.64, 36.04], [-5.84, 10.69, 36.0], [-0.31, 1.91, 36.11], [-0.25, 6.84, 35.93], [-5.84, 5.99, 35.98], [2.46, 6.85, 34.51], [-4.04, 12.38, 34.56], [-6.84, 8.47, 34.43], [0.54, 4.23, 34.54], [-4.29, 9.73, 34.25], [-1.94, 3.24, 33.89], [0.47, 6.26, 33.97], [-6.7, 6.44, 34.18], [-1.57, 5.78, 33.52], [-4.55, 6.9, 33.82], [-1.83, 10.68, 34.02], [0.15, 8.38, 33.64], [1.6, 3.11, 32.23], [3.76, 6.39, 32.52], [-3.22, 6.36, 32.49], [-0.94, 9.8, 32.52], [-5.09, 10.52, 32.29], [-0.57, 2.2, 32.45], [-3.75, 4.37, 32.59], [-2.56, 8.4, 32.35], [-7.43, 6.64, 32.27], [1.47, 5.58, 32.32], [-4.17, 6.7, 30.74], [-1.76, 10.85, 31.05], [-4.03, 9.24, 30.56], [-6.22, 6.41, 30.65], [-6.94, 6.32, 28.89], [-6.17, 8.5, 30.77]], "largest_force_eV_per_A": 0.052}, "notes_on_the_results": {"warnings": ["Spin–orbit coupling may close or invert PbTe's gap, so its edges may be out by a few tenths of an eV.", "In the slab of La₂Hf₂O₇, the elements' potentials have shifted from the bulk's by amounts that differ by 0.55 eV, and their mean places its edges.", "La₂Hf₂O₇'s bare levels, and so the dipole, are those of its partly filled plane, and may be far from a real surface's. So may the line-up, where the crystals hardly bond.", "The joined cell has rearranged, moving an atom of O in La₂Hf₂O₇ by 2.2 Å, and another search could end elsewhere.", "The comparison with measurements had no search of the whole zone, and took every spin–orbit shift from r²SCAN, so it doesn't test how the edges of PbTe are found here."]}, "run_times": ["structure search with the learned potential PET-MAD and D3 (170 atoms): 590 s on 16 vCPUs (AMD EPYC).", "r²SCAN+rVV10 potentials and edges of a bulk crystal in our DFT code, 2 runs (2 to 22 atoms): 8 to 9 s each on 16 vCPUs (AMD EPYC, Intel Xeon).", "HSE06 band edges of a bulk crystal in our DFT code (2 atoms): 7 s on 16 vCPUs (AMD EPYC).", "HSE06 band edges of a bulk crystal in our DFT code (22 atoms): 20 s on 60 vCPUs (AMD EPYC).", "r²SCAN+rVV10 relaxation of a slab in our DFT code, 3 runs (60 to 170 atoms): 48 to 616 s each on 16 vCPUs (AMD EPYC).", "r²SCAN+rVV10 single point of a slab in our DFT code, 3 runs (60 to 170 atoms): 77 to 339 s each on 16 vCPUs (AMD EPYC, Intel Xeon).", "HSE06 band edges of PbTe, at listed points and over the zone, in our DFT code (2 atoms): 8 s on 16 vCPUs (AMD EPYC).", "HSE06 band edges of PbTe over the zone, without and with spin–orbit coupling, each started from r²SCAN, in our DFT code (2 atoms): 23 s on 16 vCPUs (Intel Xeon).", "HSE06 band edges of La₂Hf₂O₇, at listed points and over the zone, in our DFT code (22 atoms): 41 s on 16 vCPUs (AMD EPYC)."]}